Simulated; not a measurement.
{"formula": "BaAu2F12", "space_group": "P-4m2", "property": "Raman spectrum", "method": {"name": "harmonic modes at Γ, from force constants by displacements in r²SCAN+rVV10, and Born charges and Raman tensors by perturbation theory in r²SCAN, with Placzek's formula for a powder's areas at 532 nm and 300 K, off resonance", "program": "The DFT code, with our own scripts for the modes, their symmetries and their areas", "known_error": "In our tests on 40 insulators, half of 110 measured Raman lines were met within 1.4%, and nine in ten within 7%; the line of largest area was the one that is measured strongest in 8 of 10 crystals (whose spectra we took from memory), and no efficiency was set against a measured one."}, "notes": ["Strongest means of largest area. Widths aren't calculated, and a narrow line may stand taller.", "Only a few kinds of bond are examined in naming a mode's motion, so it may also stretch others.", "Stability away from Γ wasn't calculated.", "The values leave out spin–orbit coupling.", "The remaining notes are on the crystal's structure and ground state.", "In our tests on compounds of Rh, Ir, Pd, Pt or Au with oxygen or a halogen, the gap in r²SCAN+rVV10 was typically 30 to 50% narrower than HSE06's, which may itself be too wide."], "caution": "Some of these results are doubtful; see the notes after them.", "structure": {"cell": {"a": 6.223, "c": 6.505}, "sites": [["Ba", "1a", 0, 0, 0], ["Au", "2g", 0, 0.5, 0.2818], ["F", "2g", 0, 0.5, 0.5722], ["F", "2g", 0, 0.5, 0.9858], ["F", "8l", 0.2075, 0.2735, 0.2735]], "relaxed_in": "r²SCAN+rVV10", "starting_structure": "a guess, made by putting other elements into another crystal's structure, and relaxing or resizing it with learned potentials"}, "values": {"lines_allowed_by_symmetry": 27, "strongest_line_cm-1": 595, "strongest_line_percent_of_area": 33, "strongest_line_efficiency_1e-9_per_cm_per_sr": 500, "total_efficiency_1e-9_per_cm_per_sr": 1500, "lines": [{"frequency_cm-1": 28, "symmetry": "E", "area_percent_of_strongest": null, "kinetic_energy_and_motion": "F 76%, Ba 16%; turns AuF₆ groups"}, {"frequency_cm-1": 54, "symmetry": "E", "area_percent_of_strongest": 5, "kinetic_energy_and_motion": "Au 46%, F 35%, Ba 19%; shifts AuF₆ groups"}, {"frequency_cm-1": 60, "symmetry": "A1", "area_percent_of_strongest": 16, "kinetic_energy_and_motion": "Au 68%, F 32%; shifts AuF₆ groups"}, {"frequency_cm-1": 86, "symmetry": "E", "area_percent_of_strongest": "<1", "kinetic_energy_and_motion": "F 88%; turns AuF₆ groups"}, {"frequency_cm-1": 95, "symmetry": "B1", "area_percent_of_strongest": 2, "kinetic_energy_and_motion": "F 100%; turns AuF₆ groups"}, {"frequency_cm-1": 102, "symmetry": "B2", "area_percent_of_strongest": "<1", "kinetic_energy_and_motion": "Ba 79%"}, {"frequency_cm-1": 112, "symmetry": "E", "area_percent_of_strongest": "<1", "kinetic_energy_and_motion": "F 42%, Ba 40%, Au 18%"}, {"frequency_cm-1": 194, "symmetry": "E", "area_percent_of_strongest": "<1", "kinetic_energy_and_motion": "F 100%; bends AuF₆ groups"}, {"frequency_cm-1": 216, "symmetry": "E", "area_percent_of_strongest": 57, "kinetic_energy_and_motion": "F 100%; bends AuF₆ groups"}, {"frequency_cm-1": 227, "symmetry": "B2", "area_percent_of_strongest": 8, "kinetic_energy_and_motion": "F 95%; bends AuF₆ groups"}, {"frequency_cm-1": 237, "symmetry": "E", "area_percent_of_strongest": 3, "kinetic_energy_and_motion": "F 99%; bends AuF₆ groups"}, {"frequency_cm-1": 238, "symmetry": "A1", "area_percent_of_strongest": "<1", "kinetic_energy_and_motion": "F 96%; bends AuF₆ groups"}, {"frequency_cm-1": 249, "symmetry": "E", "area_percent_of_strongest": 2, "kinetic_energy_and_motion": "F 96%; bends AuF₆ groups"}, {"frequency_cm-1": 257, "symmetry": "B1", "area_percent_of_strongest": 3, "kinetic_energy_and_motion": "F 100%; bends AuF₆ groups"}, {"frequency_cm-1": 266, "symmetry": "E", "area_percent_of_strongest": "<1", "kinetic_energy_and_motion": "F 85%, Au 15%; bends AuF₆ groups"}, {"frequency_cm-1": 279, "symmetry": "B2", "area_percent_of_strongest": 2, "kinetic_energy_and_motion": "F 86%; bends AuF₆ groups"}, {"frequency_cm-1": 299, "symmetry": "A1", "area_percent_of_strongest": "<1", "kinetic_energy_and_motion": "F 90%; bends AuF₆ groups"}, {"frequency_cm-1": 299, "symmetry": "E", "area_percent_of_strongest": 2, "kinetic_energy_and_motion": "F 85%, Au 15%; bends AuF₆ groups"}, {"frequency_cm-1": 586, "symmetry": "A1", "area_percent_of_strongest": 42, "kinetic_energy_and_motion": "F 99%; stretches Au–F antisymmetrically"}, {"frequency_cm-1": 588, "symmetry": "B1", "area_percent_of_strongest": 38, "kinetic_energy_and_motion": "F 100%; stretches Au–F antisymmetrically"}, {"frequency_cm-1": 589, "symmetry": "B2", "area_percent_of_strongest": "<1", "kinetic_energy_and_motion": "F 99%; stretches Au–F symmetrically"}, {"frequency_cm-1": 592, "symmetry": "B2", "area_percent_of_strongest": "<1", "kinetic_energy_and_motion": "F 98%; stretches Au–F antisymmetrically"}, {"frequency_cm-1": 595, "symmetry": "A1", "area_percent_of_strongest": 100, "kinetic_energy_and_motion": "F 99%; stretches Au–F symmetrically"}, {"frequency_cm-1": 630, "symmetry": "E", "area_percent_of_strongest": "<1", "kinetic_energy_and_motion": "F 83%, Au 17%; stretches Au–F antisymmetrically"}, {"frequency_cm-1": 639, "symmetry": "E", "area_percent_of_strongest": "<1", "kinetic_energy_and_motion": "F 82%, Au 18%; stretches Au–F antisymmetrically"}, {"frequency_cm-1": 646, "symmetry": "A1", "area_percent_of_strongest": 18, "kinetic_energy_and_motion": "F 85%, Au 15%; stretches Au–F antisymmetrically"}, {"frequency_cm-1": 648, "symmetry": "B2", "area_percent_of_strongest": "<1", "kinetic_energy_and_motion": "F 85%, Au 15%; stretches Au–F antisymmetrically"}], "optical_modes_by_where_symmetry_allows_them": {"Raman": "6A1 + 3B1", "Raman and infrared": "6B2 + 12E", "neither Raman nor infrared": "3A2"}, "mean_electronic_permittivity": 2.47}, "ground_state": {"method": "r²SCAN+rVV10", "program": "dft", "energy_above_hull_meV_per_atom": 20, "magnetic_order": "none"}, "notes_on_the_results": {"notes": ["Its lines under 50 cm⁻¹ aren't counted among the strongest, in the shares or in the efficiencies. They lie close to the laser's own line, and their areas go nearly as the inverse square of an unsure frequency. As calculated, and in percent of the strongest line above 50 cm⁻¹, the area is 5 at 28 cm⁻¹.", "In the vibration at 595 cm⁻¹, with the largest move of an atom taken as 0.1 Å, the first-order changes of length include +0.04 to +0.11 Å for Au–F (1.89 to 1.93 Å long, and changing most at 1.93).", "For the three strongest lines above 50 cm⁻¹, the sites with at least 15% of the kinetic energy are: F3 (45%) and F2 (44%) in the A1 line at 595 cm⁻¹; F3 (57%), F1 (25%) and F2 (17%) in the E line at 216 cm⁻¹; F3 (55%) and F2 (37%) in the A1 line at 586 cm⁻¹. An element's sites are numbered in the structure's order.", "With a least direct gap of only 2.39 eV in r²SCAN+rVV10, the Raman strengths are rough, and in our test a gap of 1.2 eV gave ZnO the wrong strongest line. They grow fast as a gap narrows, so any error in the gap shows in them, and a laser of 2.33 eV that is near the real gap, or above it, gives other strengths, by resonance.", "The polar mode at 28 cm⁻¹ is so soft that a small error in the forces would move it far.", "Polar modes are given at their transverse frequencies, with only the Raman area that is scattered within about 15 cm⁻¹ of those. Their longitudinal and oblique waves scatter at other frequencies, up to 672 cm⁻¹, and are left out of the lines, the total and the shares.", "The remaining notes are on the crystal's structure and ground state.", "The crystal lies 20 meV per atom above another structure of this formula, one built by analogy with a form of BaSb₂F₁₂, in space group P1."]}, "run_times": {"this_property": ["r²SCAN+rVV10 finite-difference Γ-point phonons with their ground state (15 atoms, 54 k-points): 27 s on 16 vCPUs (AMD EPYC).", "r²SCAN DFPT permittivity and Born charges with their ground state (15 atoms, 54 k-points, further k-points of its own for the field's response): 29 s on 16 vCPUs (AMD EPYC).", "r²SCAN DFPT Raman tensors and χ⁽²⁾ with their ground state (15 atoms, 4×4×4 k-mesh, 5×5×5 k-mesh for the density and further k-points of its own for the field's response): 85 s on 16 vCPUs (AMD EPYC).", "Together these used 38 vCPU-minutes."]}}